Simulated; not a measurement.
{"property": "how strain changes a point defect's energies", "host": "4H-SiC", "formula": "SiC", "defect": "B on a site of Si paired with Ga on a site of Si", "symbol": "B_Si–Ga_Si", "method": "Plane-wave PAW DFT, in a supercell of 400 sites with one k-point at Γ, Gaussian smearing of 0.01 eV and no symmetry, at 0 K and without vibrations, dispersion or spin–orbit coupling. Each charge starts from its own lowest site, structure and spin, which a search of many sites, rebonded shapes and random moves had found in r²SCAN and HSE06, without strain and with an older build. HSE06 relaxed the atoms to 0.005 eV/Å without strain, and to 0.01 at each strain of the series. DD-r²SCAN and r²SCAN each moved the atoms again, without strain. Each method has its own lattice and elastic constants, and its cutoff's middle is 390 eV in HSE06, 450 eV in DD-r²SCAN and 450 eV in r²SCAN. DD-r²SCAN is a dielectric-dependent global hybrid on r²SCAN, whose 15.1% of exact exchange is the inverse of r²SCAN's optical permittivity. G₀W₀ gives only the slope of the host's gap, on r²SCAN's orbitals and lattice and among 6×6×2 k-points. Each relaxed cell was searched for lower electronic states, with an open shell's net spin held. A strained one starts from the unstrained structure and magnetic order, so another form may come lower under strain. Dipoles come from the stress less the perfect supercell's, averaged over the defect's own symmetry. Charged formation energies have Kumagai and Oba's correction, with r²SCAN's static permittivity and its slope in the strain. Their dipoles take the band edge's own slope, in place of the program's estimated offset.", "known_error": "Against measurements, and as a share of their mean size, HSE06 missed the volumes of 12 dopants in Si, Ge, GaAs and diamond by 20% on average, the pressure shifts of 16 levels in Si, Ge, GaAs and InP by 19%, and the traceless dipoles of 6 defects in Si and diamond by 26%, with every clear sign right. Most of those levels' shifts are largely the band's own. No other host was checked, and so no oxide or nitride.", "definitions": "Strain and stress are positive in tension. The conventional cell's a lies along x and its b in the plane of x and y, and tensors are listed as xx, yy, zz, yz, xz and xy. The elastic dipole is minus the formation energy's slope in the strain, with the atoms' chemical potentials fixed. The relaxation volume is that energy's slope in the pressure, where 1 Å³ is 6.24 meV/GPa. It's the crystal's change of volume at a fixed number of sites. An atom's listed neighbours are only its nearest, and may leave out bonds that are over about a tenth longer. A charged defect's values depend on where its electrons go, and have the Fermi level tied to the valence band's top unless they name the conduction band. Where a strain splits either edge, dipoles and slopes take its mean, while the series takes the highest valence state and the lowest conduction one. Under biaxial strain the crystal is a film on the named plane with a free face, and under uniaxial stress a bar along the named direction with free sides, both by linear elasticity. Slopes are for the printed orientation under each equivalent plane or direction. The series takes at each sign the one that lowers the energy most, as if the defect could turn. Each charge is oriented and turned by itself, so the difference of two charges' printed slopes needn't be a level's. The values hold only for the printed form and its copies under the host's symmetry. Any form on an unlike site or along an unlike bond (basal instead of along c, or the reverse) wasn't strained, though it can lie close in energy and have slopes of the other sign.", "notes": ["At the charge -2: In the search this pair lay above its separated parts at every Fermi level, so it isn't bound, and would last only while they can't move."], "host_crystal": {"space_group": "P6_3mc", "a_b_c_Å": {"HSE06": [3.073, 3.073, 10.056], "DD-r²SCAN": [3.069, 3.069, 10.048], "r²SCAN": [3.078, 3.078, 10.077]}, "volume_per_atom_Å3": {"HSE06": 10.28, "DD-r²SCAN": 10.25, "r²SCAN": 10.33}, "bulk_modulus_GPa": {"HSE06": 233, "DD-r²SCAN": 235, "r²SCAN": 227}, "elastic_constants_in_HSE06_GPa": {"C11": 528, "C12": 115, "C13": 58, "C33": 577, "C44": 171, "C66": 207}, "band_gap_eV": {"HSE06": 3.15, "DD-r²SCAN": 3.51, "r²SCAN": 2.61}, "gap_under_pressure_meV_per_GPa": {"HSE06": 2.4, "DD-r²SCAN": 3.0, "r²SCAN": 2.2, "G₀W₀": 4.4}, "dipole_to_add_per_unit_charge_for_the_conduction_band_in_HSE06_eV": [-2.6, -2.6, 6.7, 0.0, 0.0, 0.0]}, "states": [{"charge": 0, "net_spin_μB": 0, "structure_in_HSE06": {"point_group_within_0.1_Å": "1", "in_words": "One B has 3 C at 1.61 to 1.68 Å, and lies 0.26 Å from a site of Si, which in the perfect crystal has 4 neighbours at a mean 1.89 Å. One Ga has 3 C at 1.96 to 1.98 Å and 1 C at 2.27 Å, and lies on a site of Si, which in the perfect crystal has 4 neighbours at a mean 1.89 Å. The host's other largest moves are C by 0.37 Å.", "nearest_atoms_Å": ["B -0.77 -1.24 0.03", "Ga 0.77 1.24 -0.03", "C 0.62 -0.91 -0.71", "C -2.18 -0.64 -0.64", "C -0.75 -1.44 1.70", "C -0.83 2.10 -0.75", "C 0.80 1.18 1.93", "C 2.42 2.10 -0.74"]}, "Bader_charges_and_volumes_in_HSE06": "B +1.77 e and 3.4 Å³; Ga +1.29 e and 10.2 Å³; the perfect host's C -2.87 e and 16.3 Å³; the perfect host's Si +2.87 e and 4.3 Å³", "elastic_dipole_eV": {"HSE06": [-0.4, -6.7, 1.7, 1.0, -0.2, -3.9], "DD-r²SCAN": [-0.2, -6.3, 1.8, 1.1, -0.1, -3.6], "r²SCAN": [0.1, -8.9, 1.3, -0.4, 0.1, -2.0]}, "relaxation_volume_Å3": {"HSE06": -1.2, "DD-r²SCAN": -1.1, "r²SCAN": -1.8}, "slopes_of_the_formation_energy": {"meV_per_%_of_biaxial_strain": {"(0 0 1)": {"HSE06": 75, "DD-r²SCAN": 69, "r²SCAN": 91}}, "meV_per_%_of_strain_under_uniaxial_stress": {"[1 0 0]": {"HSE06": -9, "DD-r²SCAN": -9, "r²SCAN": -18}, "[1 1 0]": {"HSE06": 90, "DD-r²SCAN": 83, "r²SCAN": 84}, "[0 1 0]": {"HSE06": 8, "DD-r²SCAN": 8, "r²SCAN": 42}}}}, {"charge": -1, "net_spin_μB": 1, "structure_in_HSE06": {"point_group_within_0.04_Å": "1", "in_words": "One B has 4 C at 1.68 to 1.83 Å, and lies on a site of Si, which in the perfect crystal has 4 neighbours at a mean 1.89 Å. One Ga has 3 C at 1.97 to 1.99 Å and 1 C at 2.14 Å, and lies on a site of Si, which in the perfect crystal has 4 neighbours at a mean 1.89 Å. The largest moments, in μB, are 0.31 on C and 0.11 on C.", "nearest_atoms_Å": ["B -0.77 -1.32 0.00", "Ga 0.77 1.32 0.00", "C 0.65 -0.71 -0.66", "C -2.19 -0.53 -0.60", "C -0.75 -1.35 1.75", "C -0.74 -3.04 -0.62", "C -0.84 2.22 -0.70", "C 0.79 1.29 1.98", "C 2.41 2.22 -0.69"]}, "Bader_charges_and_volumes_in_HSE06": "B +1.74 e and 3.3 Å³; Ga +1.31 e and 10.0 Å³", "elastic_dipole_eV": {"HSE06": [-3.1, -7.2, 1.9, -0.6, 0.3, -0.4], "DD-r²SCAN": [-3.0, -7.1, 2.2, -0.6, 0.3, -0.5], "r²SCAN": [-3.1, -7.8, 2.0, -0.5, 0.3, -0.5]}, "relaxation_volume_Å3": {"HSE06": -1.9, "DD-r²SCAN": -1.8, "r²SCAN": -2.1}, "relaxation_volume_with_the_Fermi_level_at_the_conduction_band_Å3": {"HSE06": -2.3, "DD-r²SCAN": -2.3, "r²SCAN": -2.4}, "slopes_of_the_formation_energy": {"meV_per_%_of_biaxial_strain": {"(0 0 1)": {"HSE06": 106, "DD-r²SCAN": 105, "r²SCAN": 112}}, "meV_per_%_of_strain_under_uniaxial_stress": {"[1 0 0]": {"HSE06": 17, "DD-r²SCAN": 17, "r²SCAN": 17}, "[1 1 0]": {"HSE06": 59, "DD-r²SCAN": 60, "r²SCAN": 64}, "[0 1 0]": {"HSE06": 50, "DD-r²SCAN": 49, "r²SCAN": 54}}}}, {"charge": -2, "net_spin_μB": 0, "structure_in_HSE06": {"point_group_within_0.1_Å": "1", "in_words": "One B has 4 C at 1.70 to 1.79 Å, and lies on a site of Si, which in the perfect crystal has 4 neighbours at a mean 1.89 Å. One Ga has 4 C at 1.99 to 2.02 Å, and lies on a site of Si, which in the perfect crystal has 4 neighbours at a mean 1.89 Å.", "nearest_atoms_Å": ["Ga -1.52 0.01 0.01", "B 1.52 -0.01 -0.01", "C 0.17 -0.86 -0.60", "C 2.96 -0.82 -0.58", "C 1.50 1.68 -0.58", "C 1.50 0.01 1.78", "C -1.57 1.89 -0.65", "C -1.57 0.02 2.02", "C -3.19 -0.92 -0.65"]}, "Bader_charges_and_volumes_in_HSE06": "B +1.75 e and 3.3 Å³; Ga +1.32 e and 9.8 Å³", "elastic_dipole_eV": {"HSE06": [-4.4, -5.3, 3.3, -0.2, -0.2, -0.3], "DD-r²SCAN": [-4.3, -5.2, 3.6, -0.2, -0.2, -0.3], "r²SCAN": [-4.7, -5.6, 3.4, -0.2, -0.2, -0.3]}, "relaxation_volume_Å3": {"HSE06": -1.4, "DD-r²SCAN": -1.3, "r²SCAN": -1.6}, "relaxation_volume_with_the_Fermi_level_at_the_conduction_band_Å3": {"HSE06": -2.2, "DD-r²SCAN": -2.3, "r²SCAN": -2.3}, "slopes_of_the_formation_energy": {"meV_per_%_of_biaxial_strain": {"(0 0 1)": {"HSE06": 103, "DD-r²SCAN": 102, "r²SCAN": 108}}, "meV_per_%_of_strain_under_uniaxial_stress": {"[1 0 0]": {"HSE06": 35, "DD-r²SCAN": 35, "r²SCAN": 38}, "[1 1 0]": {"HSE06": 46, "DD-r²SCAN": 46, "r²SCAN": 49}, "[0 1 0]": {"HSE06": 41, "DD-r²SCAN": 40, "r²SCAN": 43}}}}], "levels": [{"transition": "(0/-1)", "above_the_valence_band_eV": {"HSE06": 0.53, "DD-r²SCAN": 0.63, "r²SCAN": 0.33}, "growth_of_its_distance_from_the_valence_band_meV_per_GPa": {"HSE06": -4, "DD-r²SCAN": -5, "r²SCAN": -2}, "growth_of_its_distance_from_the_conduction_band_meV_per_GPa": {"HSE06": 7, "DD-r²SCAN": 8, "r²SCAN": 4}}, {"transition": "(-1/-2)", "above_the_valence_band_eV": {"HSE06": 1.06, "DD-r²SCAN": 1.21, "r²SCAN": 0.81}, "growth_of_its_distance_from_the_valence_band_meV_per_GPa": {"HSE06": 3, "DD-r²SCAN": 3, "r²SCAN": 3}, "growth_of_its_distance_from_the_conduction_band_meV_per_GPa": {"HSE06": 0, "DD-r²SCAN": 0, "r²SCAN": -1}}], "agreement_of_the_methods": "Each of the defect's volumes and slopes has 3 methods. Of the 19 that aren't close to zero, they agree on every sign, and their range is a median 7% of the largest size. They agree on the order of the charges' volumes.", "series_in_HSE06": {"hydrostatic_pressure": {"volume_change_%": [-1.5, 0.0, 1.5], "pressure_GPa": [3.6, 0.0, -3.38], "band_gap_eV": [3.154, 3.146, 3.137], "charge_0": {"change_in_formation_energy_meV": [-32, 0, 21], "mean_distance_from_B_to_its_3_nearest_C_Å": [1.65, 1.654, 1.657], "mean_distance_from_Ga_to_its_3_nearest_C_Å": [1.956, 1.966, 1.977]}, "charge_-1": {"change_in_formation_energy_meV": [-44, 0, 39], "mean_distance_from_B_to_its_4_nearest_C_Å": [1.738, 1.748, 1.759], "mean_distance_from_Ga_to_its_4_nearest_C_Å": [2.008, 2.02, 2.031]}, "charge_-2": {"change_in_formation_energy_meV": [-34, 0, 29], "mean_distance_from_B_to_its_4_nearest_C_Å": [1.744, 1.755, 1.766], "mean_distance_from_Ga_to_its_4_nearest_C_Å": [1.993, 2.004, 2.015]}, "(0/-1)_above_the_valence_band_eV": [0.519, 0.531, 0.549], "(-1/-2)_above_the_valence_band_eV": [1.07, 1.061, 1.051]}, "biaxial_strain_on_(0 0 1)": {"strain_%": [-2.0, -1.0, 0.0, 1.0, 2.0], "stress_GPa": [-13.71, -6.58, 0.0, 6.06, 11.62], "volume_change_per_unit_strain": 1.8, "band_gap_eV": [2.986, 3.073, 3.146, 3.145, 3.042], "rise_of_the_valence_top_beyond_its_mean_slope_meV": [14, 3, 0, 62, 158], "charge_0": {"change_in_formation_energy_meV": [-225, -94, 0, 53, 64], "mean_distance_from_B_to_its_3_nearest_C_Å": [1.651, 1.653, 1.654, 1.654, 1.655], "mean_distance_from_Ga_to_its_3_nearest_C_Å": [1.946, 1.956, 1.966, 1.98, 1.995]}, "charge_-1": {"change_in_formation_energy_meV": [-269, -120, 0, 35, 16], "mean_distance_from_B_to_its_4_nearest_C_Å": [1.724, 1.736, 1.748, 1.761, 1.773], "mean_distance_from_Ga_to_its_4_nearest_C_Å": [1.991, 2.005, 2.02, 2.035, 2.051]}, "charge_-2": {"change_in_formation_energy_meV": [-260, -117, 0, -27, -133], "mean_distance_from_B_to_its_4_nearest_C_Å": [1.731, 1.743, 1.755, 1.768, 1.781], "mean_distance_from_Ga_to_its_4_nearest_C_Å": [1.978, 1.991, 2.004, 2.017, 2.03]}, "(0/-1)_above_the_valence_band_eV": [0.488, 0.505, 0.531, 0.512, 0.483], "(-1/-2)_above_the_valence_band_eV": [1.069, 1.064, 1.061, 0.999, 0.911]}, "uniaxial_stress_along_[1 0 0]_unless_another_is_named": {"strain_%": [-1.0, 0.0, 1.0], "stress_GPa": [-5.12, 0.0, 4.87], "volume_change_per_unit_strain": 0.71, "band_gap_eV": [3.04, 3.146, 3.068], "rise_of_the_valence_top_beyond_its_mean_slope_meV": [55, 0, 50], "charge_0": {"direction": ["[1 1 0]", null, "[1 0 0]"], "change_in_formation_energy_meV": [-106, 0, -9], "mean_distance_from_B_to_its_3_nearest_C_Å": [1.655, 1.654, 1.66], "mean_distance_from_Ga_to_its_3_nearest_C_Å": [1.963, 1.966, 1.973]}, "charge_-1": {"direction": ["[1 1 0]", null, "[1 0 0]"], "change_in_formation_energy_meV": [-124, 0, -33], "mean_distance_from_B_to_its_4_nearest_C_Å": [1.745, 1.748, 1.753], "mean_distance_from_Ga_to_its_4_nearest_C_Å": [2.012, 2.02, 2.024]}, "charge_-2": {"direction": ["[1 1 0]", null, "[1 0 0]"], "change_in_formation_energy_meV": [-159, 0, -66], "mean_distance_from_B_to_its_4_nearest_C_Å": [1.75, 1.755, 1.76], "mean_distance_from_Ga_to_its_4_nearest_C_Å": [1.999, 2.004, 2.01]}, "(0/-1)_above_the_valence_band_eV": [0.513, 0.531, 0.507], "(-1/-2)_above_the_valence_band_eV": [1.026, 1.061, 1.028]}}, "run_times": ["HSE06 relaxation and search for lower states of the perfect supercell, in the DFT code (400 atoms): 36 s on one H200.", "HSE06 relaxation and search for lower states, in the DFT code, 3 runs (400 atoms): 33 to 49 s each on one H100.", "HSE06 relaxations and searches for lower states under strain of the perfect supercell, in the DFT code, 3 runs (400 atoms): 63 to 113 s each on one H200.", "HSE06 relaxations and searches for lower states under strain of the perfect supercell, in the DFT code (400 atoms): 61 s on one H100.", "HSE06 relaxations and searches for lower states under strain, in the DFT code, 3 runs (400 atoms): 210 to 283 s each on one H100.", "DD-r²SCAN relaxation and search for lower states of the perfect supercell, in the DFT code (400 atoms): 45 s on one H100.", "DD-r²SCAN relaxation and search for lower states, in the DFT code, 3 runs (400 atoms): 51 to 69 s each on one H100.", "r²SCAN relaxation and search for lower states of the perfect supercell, in the DFT code (400 atoms): 122 s on 16 vCPUs (AMD EPYC).", "r²SCAN relaxation and search for lower states, in the DFT code, 3 runs (400 atoms): 170 to 311 s each on 16 vCPUs (AMD EPYC 9755, Intel Xeon 6975P-C)."]}